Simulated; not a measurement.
{"series": "Reactions of TaBr5 in the gas: abstraction at Ta–Br", "what_changes": "the other molecule", "about": "These values are gathered from the members' own records, and the series may have further members that aren't given here. A pair of members is compared in the methods that have both. The methods disagree on it if two put it in opposite orders, each by more than any stated margin, and it's otherwise too close to tell if one is within that margin. Signs are counted likewise. A percentage is null where the mean size is within the margin. Agreement between methods doesn't show that they're right.", "quantities": [{"quantity": "the reaction's enthalpy at 298 K, in kJ/mol", "methods_and_checks": ["Single points in def2-TZVPD in PySCF, on ωB97X-D3(BJ) structures (or in a few cases ωB97X-V's) that the learned potential OrbMol-v2 proposed, with harmonic thermal terms. Each is one reaction of free molecules in the gas, which was listed by rule, and the pair may react faster in another way. Against measurements on small molecules, ωB97M-V missed three of our five marks. Its reaction enthalpies are off by 7 kJ/mol on average (8%) in 27 cases with no transition metal, which passed, and by 20 (24%) in 14 with one, which missed. Its 16 rates of abstraction are off threefold on average, which passed. Its 12 other rates are off twentyfold, and their changes between like cases by 106%, which missed. The worst are its only two of transition metals: Ti(NMe2)4 with NH3 is ten million times too slow, for no known reason, and Fe(CO)4 with H2, which changes spin, 20,000 times too fast. Its 20 activation energies are off by 7 kJ/mol (42%), which missed. In that order CCSD(T), which lacks that Ti case, is off by 6%, 16%, elevenfold, eightfold and 21%. Four more cases have no calculated rate. Nearly all the rates are of silanes and germanes, and none is of Mo, W, Ru, Rh or Ir, nor of an exchange between centres, a silylation, an addition to an oxo or a transfer of O."], "members": [{"member": "TaBr5 + CH3 → TaBr4 + CH3Br", "note": "Its own record has doubts.", "ωB97M-V": -40.5, "PW6B95-D3(BJ)": -20.7, "PBE0-D3(BJ)": -21.4, "r²SCAN-D4": 3.4}, {"member": "TaBr5 + GeH3 → TaBr4 + GeH3Br", "note": "Its own record has doubts.", "ωB97M-V": -93.0, "PW6B95-D3(BJ)": -75.2, "PBE0-D3(BJ)": -76.7, "r²SCAN-D4": -62.0}, {"member": "TaBr5 + H → TaBr4 + HBr", "note": "Its own record has doubts.", "ωB97M-V": -108.7, "PW6B95-D3(BJ)": -86.8, "PBE0-D3(BJ)": -85.4, "r²SCAN-D4": -79.7}, {"member": "TaBr5 + SiCl3 → TaBr4 + SiBrCl3", "note": "Its own record has doubts.", "ωB97M-V": -133.9, "PW6B95-D3(BJ)": -101.7, "PBE0-D3(BJ)": -103.5, "r²SCAN-D4": -88.8}, {"member": "TaBr5 + SiH3 → TaBr4 + SiH3Br", "note": "Its own record has doubts.", "ωB97M-V": -135.8, "PW6B95-D3(BJ)": -109.9, "PBE0-D3(BJ)": -108.3, "r²SCAN-D4": -93.7}], "agreement": {"margin": 4.0, "all methods": {"on_each_member's_sign": {"agree": 4, "disagree": 0, "too_close_to_tell": 1}, "on_each_pair's_order": {"agree": 9, "disagree": 0, "too_close_to_tell": 1}}, "PW6B95-D3(BJ) against ωB97M-V": {"on_each_member's_sign": {"agree": 5, "disagree": 0}, "on_each_pair's_order": {"agree": 9, "disagree": 0, "too_close_to_tell": 1}, "mean_difference": 23.5, "mean_absolute_difference_as_percent_of_the_mean_size": 23.0, "mean_absolute_difference_in_changes_between_members_as_percent_of_their_mean_size": 15.1}, "PBE0-D3(BJ) against ωB97M-V": {"on_each_member's_sign": {"agree": 5, "disagree": 0}, "on_each_pair's_order": {"agree": 9, "disagree": 0, "too_close_to_tell": 1}, "mean_difference": 23.3, "mean_absolute_difference_as_percent_of_the_mean_size": 22.8, "mean_absolute_difference_in_changes_between_members_as_percent_of_their_mean_size": 15.8}, "r²SCAN-D4 against ωB97M-V": {"on_each_member's_sign": {"agree": 4, "disagree": 0, "too_close_to_tell": 1}, "on_each_pair's_order": {"agree": 9, "disagree": 0, "too_close_to_tell": 1}, "mean_difference": 38.2, "mean_absolute_difference_as_percent_of_the_mean_size": 37.3, "mean_absolute_difference_in_changes_between_members_as_percent_of_their_mean_size": 19.5}}}, {"quantity": "the enthalpy of the fastest path's highest saddle over the free reactants at 298 K, in kJ/mol", "methods_and_checks": ["Single points in def2-TZVPD in PySCF, on ωB97X-D3(BJ) structures (or in a few cases ωB97X-V's) that the learned potential OrbMol-v2 proposed, with harmonic thermal terms. Each is one reaction of free molecules in the gas, which was listed by rule, and the pair may react faster in another way. Against measurements on small molecules, ωB97M-V missed three of our five marks. Its reaction enthalpies are off by 7 kJ/mol on average (8%) in 27 cases with no transition metal, which passed, and by 20 (24%) in 14 with one, which missed. Its 16 rates of abstraction are off threefold on average, which passed. Its 12 other rates are off twentyfold, and their changes between like cases by 106%, which missed. The worst are its only two of transition metals: Ti(NMe2)4 with NH3 is ten million times too slow, for no known reason, and Fe(CO)4 with H2, which changes spin, 20,000 times too fast. Its 20 activation energies are off by 7 kJ/mol (42%), which missed. In that order CCSD(T), which lacks that Ti case, is off by 6%, 16%, elevenfold, eightfold and 21%. Four more cases have no calculated rate. Nearly all the rates are of silanes and germanes, and none is of Mo, W, Ru, Rh or Ir, nor of an exchange between centres, a silylation, an addition to an oxo or a transfer of O."], "members": [{"member": "TaBr5 + CH3 → TaBr4 + CH3Br", "note": "Its own record has doubts.", "ωB97M-V": 25.7, "PW6B95-D3(BJ)": 11.3, "PBE0-D3(BJ)": 10.4, "r²SCAN-D4": 11.1}, {"member": "TaBr5 + H → TaBr4 + HBr", "note": "Its own record has doubts.", "ωB97M-V": 12.7, "PW6B95-D3(BJ)": 0.9, "PBE0-D3(BJ)": -2.2, "r²SCAN-D4": -14.0}], "agreement": {"margin": 4.0, "all methods": {"on_each_member's_sign": {"agree": 1, "disagree": 1}, "on_each_pair's_order": {"agree": 1, "disagree": 0}}, "PW6B95-D3(BJ) against ωB97M-V": {"on_each_member's_sign": {"agree": 1, "disagree": 0, "too_close_to_tell": 1}, "on_each_pair's_order": {"agree": 1, "disagree": 0}, "mean_difference": -13.1, "mean_absolute_difference_as_percent_of_the_mean_size": 68.2, "mean_absolute_difference_in_changes_between_members_as_percent_of_their_mean_size": 20.0}, "PBE0-D3(BJ) against ωB97M-V": {"on_each_member's_sign": {"agree": 1, "disagree": 0, "too_close_to_tell": 1}, "on_each_pair's_order": {"agree": 1, "disagree": 0}, "mean_difference": -15.1, "mean_absolute_difference_as_percent_of_the_mean_size": 78.6, "mean_absolute_difference_in_changes_between_members_as_percent_of_their_mean_size": 3.1}, "r²SCAN-D4 against ωB97M-V": {"on_each_member's_sign": {"agree": 1, "disagree": 1}, "on_each_pair's_order": {"agree": 1, "disagree": 0}, "mean_difference": -20.6, "mean_absolute_difference_as_percent_of_the_mean_size": 107.6, "mean_absolute_difference_in_changes_between_members_as_percent_of_their_mean_size": 93.1}}}]}